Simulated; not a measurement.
{"property": "local vibrational modes of a defect", "host": "wurtzite ZnO", "formula": "ZnO", "defect": "S on a site of O", "symbol": "S_O", "charge": "0", "space_group_of_the_host": "P6_3mc", "series": ["Local modes of an atom on a site of O in wurtzite ZnO", "Local modes of S_O in wurtzite ZnO, by charge", "Local modes of S_O(0) across hosts"], "method": "Every value is calculated by DFT, and not measured, in the plane-wave PAW program VASP 6.6.1, and is in the meta-GGA r²SCAN unless it's under another method's name. The cell has 72 sites, on the lattice of r²SCAN in our DFT code, with one mean-value k-point, a cutoff of 500 eV and the PAW files O_GW_new, S_GW and Zn_GW. Each run began with a rough one in PBEsol. The form and spin that it starts from were the lowest at this charge in HSE06, in a search of many sites, shapes and spins in our DFT code, on an earlier build, in which this charge is stable for some Fermi levels. That leaves out states whose carrier spreads into the host's bands. Such a search misses a lower form in about 4% of cases. r²SCAN relaxed that start, and moved the light atom (S#1) by ±0.02 Å along three axes. The other force constants began as the perfect supercell's in r²SCAN, with guessed springs for new bonds. Those that a local mode needs were then calculated, by further moves along it, until at least 95% of it lay along calculated moves. That analysis is by our own code. To compare methods, the screened hybrid HSE06 and the GGAs PBEsol and RPBE were each set to relax the defect in that cell, and to move it there along the highest of those modes, up to three (only the highest of a degenerate set), allowing for a small change in their shape. All keep that one lattice. Each method's own would change its values. There is no dispersion term, spin–orbit coupling, temperature or zero-point expansion of the lattice.", "lab_check": "For modes of heavier atoms, r²SCAN passed a check against 45 measured lines in semiconductors, with none in an oxide. It found no mode for one. Its harmonic values of the rest were 2.0% off on average and 9% at worst, and its changes between defects in one host were 8% off, with the right sign in 269 of the 270 that were over 3%. HSE06 was about 2% off, and PBEsol and RPBE 3 to 4% too low. Over both H and heavier atoms, 45 isotope shifts were 4.6% off. Most of the measured lines were read in abstracts, reviews and tables, and no mode in a gap of the host's bands was among them.", "known_error": "In 95 defects in oxides, nitrides and other crystals with wide gaps, a cell of about twice this size changed local modes by 0.5% on average and 2.6% at most, but for one that relaxed otherwise. A 2×2×2 k-mesh changed those of about 120 defects by 0.2% on average and 3% at most. Harder PAW files at 950 eV changed 115 defects' modes by 0.5% on average and 7% at most. Moving every atom changed three defects' by at most 0.2%. A mode near a band's edge can count as local in one cell and not in another, and one can be missed if it's weakly localised, above all in a gap, or if it lies mostly on a displaced neighbour. Under 1,000 cm⁻¹ HSE06's values, which come from its forces, are now and then rough. ", "definitions": "A local mode here lies outside the perfect crystal's phonon bands (over 1% above their top, or in a gap and 2.5% clear of them), and has at least 30% of its kinetic energy on the light atoms and their neighbours. The defect's other atoms may have modes of their own, which are given apart, and only where they were calculated and lie over 2% above the bands. The point group is that of the atoms within about 3 Å of the defect, to 0.05 Å. Modes that it makes degenerate are given as one, at their mean, since the cell's shape and its k-points can split them, and can lower the point group too. Wavenumbers are harmonic unless they're called anharmonic, and are for each element's commonest isotope. Whether a mode shows in infrared absorption or Raman scattering isn't calculated. A light atom's force constants and own wavenumbers are with every other atom held, along its three principal axes, and aren't lines of a spectrum. Its quartiles are those of the wavenumbers among which its kinetic energy along that axis is shared once all atoms move. Inside the host's bands these are rough, since they rest mostly on the perfect crystal's force constants, and are no sharp lines. A small v is a vacancy.", "structure_in_r²SCAN": {"shape": "One S lies on a 4-fold site of O, with 4 Zn at 2.24 to 2.25 Å.", "point_group": "C3v", "atoms_Å": {"S#1": "0.000 0.000 0.000", "Zn#2": "1.823 -1.071 0.737", "Zn#3": "-0.004 2.115 0.735", "Zn#4": "-1.831 -1.060 0.733", "Zn#5": "0.001 0.004 -2.250"}, "largest_force_left_eV/Å": 0.005}, "electrons_in_r²SCAN": {"net_spin_μB": 0, "least_gap_within_one_spin_at_the_k_point_eV": 2.34, "energies_of_other_net_spins_above_it_unrelaxed_eV": {"2 μB": 2.32}}, "top_of_the_host's_phonon_bands_in_r²SCAN": "584 cm⁻¹, from the force constants of a perfect cell of 140 sites. Those lack the long-range field of the longest longitudinal optical waves, which may lie higher, or in a gap. Without that field a gap among the optical bands can also close, and a mode in it then isn't listed.", "local_modes": [{"r²SCAN_wavenumber_cm⁻¹": 360, "degeneracy": 2, "split_in_this_cell_into_cm⁻¹": [360, 359], "lies": "in the gap between the host's phonon bands, from 269 to 379 cm⁻¹", "shares_of_its_kinetic_energy": {"S#1": 0.69, "Zn#2": 0.07, "Zn#4": 0.07, "Zn#3": 0.07}, "isotopes_in_r²SCAN": [{"change": "³⁴S in place of ³²S at S#1", "wavenumber_cm⁻¹": 352, "shift_cm⁻¹": -7.5}], "by_method_cm⁻¹": {"r²SCAN": 360, "HSE06": 368, "PBEsol": 355, "RPBE": 366}, "methods'_range_as_%_of_their_mean": 3.5}, {"r²SCAN_wavenumber_cm⁻¹": 350, "degeneracy": 1, "lies": "in the gap between the host's phonon bands, from 269 to 379 cm⁻¹", "motion": "It mainly stretches Zn#5–S#1.", "shares_of_its_kinetic_energy": {"S#1": 0.65, "Zn#5": 0.14, "Zn#3": 0.03, "Zn#4": 0.02, "Zn#2": 0.02}, "moves_for_a_longest_of_1": {"S#1": "-0.01 0.02 1.00", "Zn#2": "-0.08 0.04 -0.09", "Zn#3": "0.00 -0.11 -0.09", "Zn#4": "0.09 0.05 -0.09", "Zn#5": "0.00 0.00 -0.33"}, "changes_of_bonds_with_those_moves": {"S#1–Zn#2": -0.43, "S#1–Zn#4": -0.45, "S#1–Zn#3": -0.48, "S#1–Zn#5": 1.33}, "direction_of_S#1's_move": "1° from the c axis", "isotopes_in_r²SCAN": [{"change": "³⁴S in place of ³²S at S#1", "wavenumber_cm⁻¹": 344, "shift_cm⁻¹": -6.9}], "by_method_cm⁻¹": {"r²SCAN": 350, "HSE06": 356, "PBEsol": 346, "RPBE": 356}, "methods'_range_as_%_of_their_mean": 3.1}], "light_atoms_in_r²SCAN": [{"atom": "S#1", "neighbours_Å": {"Zn#2": 2.239, "Zn#4": 2.239, "Zn#3": 2.239, "Zn#5": 2.25}, "principal_axes": [{"axis": "0.33 -0.94 0.11", "force_constant_eV/Å²": 13.4, "own_wavenumber_cm⁻¹": 338, "quartiles_cm⁻¹": [360, 360, 360]}, {"axis": "-0.94 -0.33 0.00", "force_constant_eV/Å²": 13.4, "own_wavenumber_cm⁻¹": 337, "quartiles_cm⁻¹": [360, 360, 360]}, {"axis": "-0.04 0.10 0.99", "force_constant_eV/Å²": 13.2, "own_wavenumber_cm⁻¹": 335, "quartiles_cm⁻¹": [350, 350, 350]}]}], "bonds_by_method_Å": {"mean from S#1 to Zn#2, Zn#4, Zn#3 and Zn#5": {"r²SCAN": 2.242, "HSE06": 2.242, "PBEsol": 2.237, "RPBE": 2.236}}, "host_crystal": {"primitive_cell_Å": ["3.2354 0.0000 0.0000", "-1.6177 2.8020 0.0000", "0.0000 0.0000 5.2115"], "supercell_matrices": {"72 sites": [[-1, -3, -1], [1, 3, -1], [3, 0, -1]]}}, "run_times": ["r²SCAN relaxation, force constants and local modes, in VASP, in the small cell (72 atoms): 2,771 s on 16 vCPUs (AMD EPYC).", "HSE06 relaxation and displacements, in VASP, in the small cell (72 atoms): 1,493 s on 32 vCPUs (AMD EPYC).", "PBEsol relaxation and displacements, in VASP, in the small cell (72 atoms): 331 s on 16 vCPUs (Intel Xeon).", "RPBE relaxation and displacements, in VASP, in the small cell (72 atoms): 607 s on 16 vCPUs (AMD EPYC).", "r²SCAN single point at another spin, in VASP, in the small cell (72 atoms): 229 s on 16 vCPUs (Intel Xeon)."]}